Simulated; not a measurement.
{"property": "cleavage with guests", "host": "Mo", "host_structure": "bcc", "plane": "(1 0 0)", "guest": "H between sites", "coverage": "2.52 per nm², which is 1 in 4 of the plane's own cells", "series": ["The cleavage of bcc Mo on (1 0 0), with guests between sites, 1 in 4 cells", "The cleavage of bcc Mo on (1 0 0), with H between sites"], "definition": "The guests lie in an ordered sheet at the cut. The work of separation is the energy to part the crystal at a cut, per unit area, and so is the sum of the two new faces' energies. The rigid one moves the two sides apart with no atom relaxed, and the traction is its slope with the opening. The relaxed work's change for each guest is the guest's energy on the new face less that in the crystal, which is the segregation energy in Rice and Wang's theory of embrittlement. A negative one weakens the crystal. The number of guests is fixed, as in a fast fracture, and every cell is neutral. The relaxed work takes them from their lowest form in the crystal to their lowest on a face, and the rigid one parts the crystal as it has relaxed around them. The rigid values are those of one cut. The cut one layer further along, or one that leaves the guests on the other half, can be weaker. Other defects of the same atoms in the crystal, such as a guest on a host atom's site, with that atom pushed out, weren't searched, and may be lower. The z axis is the plane's normal, so a slab's upper face is (1 0 0).", "method": "r²SCAN in VASP 6.6.1 (a patched build), on 40 sites that are 15.8 Å thick, in a cell of 6.30 × 6.30 Å, with about 12.5 Å of vacuum once they're apart. The learned potential PET-MAD ranked the plane's cuts, of which r²SCAN's lowest was taken, and searched the clean faces for a reconstruction in this cell. It then relaxed the guest from a grid over the faces and from just under them, and from the crystal's empty spheres near the cut, in 154 relaxations. r²SCAN relaxed the lowest forms, and every value and structure here is DFT's. In the crystal the plane's lattice and the cell's lean were held, and its height relaxed on the coarser mesh, so the traction at no opening isn't quite zero. The guest was given no moment of its own in its relaxations. In the guest's relaxations, the host's own atoms were given moments only on a face whose clean form has some. Proposed forms in which a layer peels off, or a whole dense plane of a clean face slides onto other sites, were left out, since in a metastable crystal they begin another phase. The slab's middle, with 8 of its atoms, was held as in the crystal. The rest was relaxed on 18 k-points, and the energy is on 49 k-points, with Methfessel–Paxton smearing of 0.16 eV and, where its faces differ, a dipole correction. A relaxation had that only if the slab has a gap and its two vacuum levels differ by over 1 eV. The closed cell has the same points in the plane, and its cut was opened by lengthening its third vector, with fewer points along that as it opens, which can move the curve's tail by up to 3% of the work. All values are from plane waves to 600 eV and the PAW datasets Mo_sv_GW and H_GW. Stresses were corrected for the basis's Pulay stress. Moments, parallel on each face, were tried on any d elements among the atoms that lose bonds. A magnetic state is given if it's over 4 meV lower, so where moments are just setting in, a traction can be too high by a few per cent of the peak. PBEsol, RPBE and r²SCAN+rVV10 repeated the key energies, and the traction at r²SCAN's peak, as single points on its structures, strained to their own lattices, but for r²SCAN+rVV10, which is on r²SCAN's. The other functionals had the starting moments of r²SCAN's magnetic states, and tried no others. Bader's charges are from critic2. Neighbours are listed out to 3.33 Å, or to 1.22 times the nearest one's distance if that is more, and gaps are those on the k-mesh. There is no spin–orbit coupling, zero-point motion or temperature.", "known_errors": "On the cases calculated so far, the main method passed its check against published measurements, most of them taken from abstracts or at second hand: against hydrogen's measured heats of adsorption on metals, less those of solution, the sign was right in 16 of 16. The size was off by 27% (0.19 eV) at the median of 16, and typically 1.3 times the measured one, and the order was right in 96% of the pairs whose measurements differ by over 30%. In a few tests, a finer k-mesh, a thicker slab or single points in a second code, our DFT code, moved a guest's change in the relaxed work by about 0.01 eV, or under 1% of its cell's work. A harder search of 9 random cases moved none by over 0.01 eV. Those forms are included, but a face, or a guest on a site, may have a lower one too. The changes in the rigid work and the traction depend far more on the guest's form, and on how it lies to the cut: with N in AlN, two equally low forms give the first as 0.0 and −1.0 eV. ", "doubts": ["Some of these results are doubtful; see the notes after them."], "change_in_the_relaxed_work_eV_per_guest": {"r2SCAN": -1.42, "PBEsol": -1.3, "RPBE": -1.36, "r2SCAN+rVV10": -1.41}, "agreement_on_that_change": "The methods agree on the sign. They span 0.12 eV, or 9% of their mean size.", "change_in_the_relaxed_work_percent": {"r2SCAN": -8.4, "PBEsol": -7.5, "RPBE": -9.1, "r2SCAN+rVV10": -7.6}, "change_in_the_rigid_work_eV_per_guest": {"r2SCAN": -1.68, "PBEsol": -1.63, "RPBE": -1.63, "r2SCAN+rVV10": -1.67}, "change_in_the_peak_traction_percent": {"r2SCAN": -6.8, "PBEsol": -5.8, "RPBE": -6.6, "r2SCAN+rVV10": -6.6}, "agreement_on_the_traction's_change": "The methods agree on the sign. They span 1 percentage points, or 16% of their mean size.", "relaxed_work_of_separation_J_per_m2": {"with_guests": {"r2SCAN": 6.23, "PBEsol": 6.55, "RPBE": 5.42, "r2SCAN+rVV10": 6.91}, "clean": {"r2SCAN": 6.81, "PBEsol": 7.08, "RPBE": 5.96, "r2SCAN+rVV10": 7.48}}, "peak_traction_GPa": {"with_guests": {"r2SCAN": 40.0, "PBEsol": 39.8, "RPBE": 34.7, "r2SCAN+rVV10": 41.7}, "clean": {"r2SCAN": 42.9, "PBEsol": 42.2, "RPBE": 37.1, "r2SCAN+rVV10": 44.6}}, "cut": {"bonds_broken_in_the_cell": "16 Mo–Mo of 2.73 Å, 8 Mo–Mo of 3.15 Å", "outermost_atoms": "4 Mo on both faces", "gap_between_its_atomic_planes_ang": 1.58}, "perfect_crystal_r2SCAN": {"space_group": "Im-3m (229)", "conventional_cell_to_which_the_indices_refer": {"a_ang": 3.151}, "atoms": [{"element": "Mo", "neighbours_ang": "8 Mo at 2.729, 6 Mo at 3.151", "bader_charge_e": 0.0}]}, "guest_in_the_crystal_r2SCAN": {"distance_from_the_cut's_middle_ang": 0.0, "neighbours_ang": "4 Mo at 1.836, 4 Mo at 2.853", "bader_charge_e": -0.54, "expansion_along_the_normal_ang": 0.06, "starts_on_the_coarser_mesh": [{"start": "one of the search's", "ended": "as the one given"}, {"start": "a shake of the best", "energy_eV": 0.0}], "structure": {"cell_ang": [[6.303, 0.0, 0.0], [0.0, 6.303, 0.0], [0.0, 0.0, 15.817]], "atoms_ang": ["Mo 1.570 -1.595 0.817", "Mo 3.138 -3.166 2.384", "Mo 4.721 -4.742 3.988", "Mo 6.296 -6.317 5.529", "Mo 7.873 -7.893 7.138", "Mo 9.448 -9.469 8.687", "Mo 11.024 -11.045 10.297", "Mo 12.599 -12.620 11.838", "Mo 14.175 -14.204 13.442", "Mo 15.746 -15.771 15.009", "Mo 1.570 1.566 0.817", "Mo 3.136 -0.015 2.377", "Mo 4.721 -1.590 3.988", "Mo 6.298 -3.166 5.532", "Mo 7.873 -4.741 7.138", "Mo 9.448 -6.317 8.685", "Mo 11.024 -7.892 10.297", "Mo 12.601 -9.469 11.841", "Mo 14.175 -11.037 13.442", "Mo 15.699 -12.620 14.972", "Mo 4.721 -1.642 0.854", "Mo 6.305 -3.166 2.384", "Mo 7.873 -4.740 3.985", "Mo 9.449 -6.317 5.529", "Mo 11.024 -7.893 7.141", "Mo 12.600 -9.469 8.687", "Mo 14.175 -11.043 10.293", "Mo 15.752 -12.620 11.838", "Mo 17.327 -14.206 13.449", "Mo 18.907 -15.771 15.009", "Mo 4.721 1.613 0.854", "Mo 6.307 -0.015 2.377", "Mo 7.873 -1.592 3.985", "Mo 9.447 -3.166 5.532", "Mo 11.024 -4.741 7.141", "Mo 12.600 -6.317 8.685", "Mo 14.175 -7.894 10.293", "Mo 15.750 -9.469 11.841", "Mo 17.327 -11.035 13.449", "Mo 18.955 -12.620 14.972", "H 4.721 -6.317 15.821"]}}, "guest_on_a_face_r2SCAN": {"face": "upper", "height_over_the_host's_outermost_atom_ang": 1.42, "neighbours_ang": "2 Mo at 1.922", "bader_charge_e": -0.48, "work_function_eV": {"upper_face": 4.34, "lower_face": 3.98}, "starts_on_the_coarser_mesh": [{"start": "one of the search's", "ended": "as the one given"}, {"start": "one of the search's", "energy_eV": 0.33, "face": "upper", "height_over_the_host's_outermost_atom_ang": 0.58, "neighbours_ang": "1 Mo at 1.993, 1 Mo at 2.058, 1 Mo at 2.223, 1 Mo at 2.355, 1 Mo at 2.709"}, {"start": "one of the search's", "energy_eV": 0.73, "face": "upper", "height_over_the_host's_outermost_atom_ang": -0.3, "neighbours_ang": "2 Mo at 1.886, 2 Mo at 1.968, 2 Mo at 3.201, 2 Mo at 3.329"}, {"start": "a shake of the best", "energy_eV": 0.0}], "structure": {"cell_ang": [[6.303, 0.0, 0.0], [0.0, 6.303, 0.0], [0.0, 0.0, 26.7]], "atoms_ang": ["Mo 1.751 -1.406 6.363", "Mo 3.141 -3.162 7.793", "Mo 4.730 -4.724 9.410", "Mo 6.302 -6.303 10.961", "Mo 7.878 -7.878 12.553", "Mo 9.454 -9.454 14.128", "Mo 11.028 -11.030 15.721", "Mo 12.603 -12.603 17.276", "Mo 14.193 -14.186 18.868", "Mo 15.573 -15.979 20.324", "Mo 1.401 1.402 6.362", "Mo 3.161 0.011 7.793", "Mo 4.724 -1.579 9.409", "Mo 6.304 -3.151 10.961", "Mo 7.878 -4.727 12.553", "Mo 9.454 -6.303 14.128", "Mo 11.031 -7.878 15.719", "Mo 12.607 -9.456 17.276", "Mo 14.167 -11.051 18.887", "Mo 15.941 -12.384 20.324", "Mo 4.551 -1.745 6.363", "Mo 6.312 -3.142 7.794", "Mo 7.875 -4.730 9.410", "Mo 9.453 -6.303 10.961", "Mo 11.030 -7.878 12.553", "Mo 12.605 -9.454 14.128", "Mo 14.182 -11.030 15.721", "Mo 15.758 -12.601 17.272", "Mo 17.321 -14.176 18.868", "Mo 19.014 -15.476 20.380", "Mo 4.902 1.749 6.362", "Mo 6.293 -0.010 7.794", "Mo 7.881 -1.573 9.409", "Mo 9.455 -3.152 10.961", "Mo 11.030 -4.727 12.553", "Mo 12.605 -6.303 14.128", "Mo 14.180 -7.879 15.719", "Mo 15.756 -9.459 17.272", "Mo 17.347 -11.009 18.887", "Mo 18.802 -12.886 20.380", "H 0.000 4.727 21.796"]}}, "clean_slab_r2SCAN": {"work_function_eV": 3.97, "largest_move_from_the_crystal's_sites_ang": 0.27, "gain_over_the_plane's_own_cell_by_reconstructing_J_per_m2": 0.15}, "rigid_opening_with_guests_r2SCAN": {"columns": ["opening_ang", "energy_J_per_m2", "traction_GPa", "largest_moment_muB"], "rows": ["0 | 0.0 | 1.12 | –", "0.25 | 0.398 | 28.5 | –", "0.45 | 1.071 | 37.4 | –", "0.65 | 1.852 | 40.0 | –", "0.9 | 2.83 | 37.4 | –", "1.4 | 4.445 | 26.6 | –", "2.2 | 5.883 | 11.4 | 0.56", "apart | 6.893 | – | 0.68"]}, "rigid_opening_clean_r2SCAN": {"columns": ["opening_ang", "energy_J_per_m2", "traction_GPa", "largest_moment_muB"], "rows": ["0 | 0.0 | -0.46 | –", "0.25 | 0.418 | 31.0 | –", "0.45 | 1.153 | 40.9 | –", "0.65 | 2.0 | 42.9 | –", "0.9 | 3.052 | 40.6 | –", "1.4 | 4.792 | 29.3 | –", "2.2 | 6.391 | 12.4 | 0.62", "apart | 7.573 | – | 0.74"]}, "notes_on_the_results": {"doubts": ["From either of two starts, a single point for PBEsol's value kept under half the moments of the state that it repeats, so it may be another magnetic state's.", "From either of two starts, a single point for RPBE's value kept under half the moments of the state that it repeats, so it may be another magnetic state's.", "r²SCAN gave the host's atoms at the faces moments of up to 0.74 μB, though the crystal isn't a magnet. It tends to overstate metals' magnetism."]}, "run_times": ["r²SCAN relaxation of the crystal, in VASP (1 atoms): 178 s on 16 vCPUs (AMD EPYC).", "a search of cuts and their faces on the learned potential PET-MAD (10 atoms): 68 s on 16 vCPUs (Intel Xeon).", "r²SCAN relaxation of a slab, in VASP (10 atoms): 504 s on 16 vCPUs (AMD EPYC).", "r²SCAN trial of moments, in VASP (10 atoms): 2,384 s on 16 vCPUs (AMD EPYC).", "r²SCAN relaxation of a slab, from a shake, in VASP (10 atoms): 1,091 s on 16 vCPUs (AMD EPYC).", "a search of faces in a wider cell on the learned potential PET-MAD (40 atoms): 252 s on 16 vCPUs (Intel Xeon).", "r²SCAN relaxation of a slab, in VASP, 6 runs (40 to 41 atoms): 1,081 to 13,842 s each on 32 vCPUs (AMD EPYC).", "r²SCAN trial of moments, in VASP (40 atoms): 6,161 s on 32 vCPUs (AMD EPYC).", "r²SCAN relaxation of a slab, from a shake, in VASP, 2 runs (40 to 41 atoms): 6,292 to 6,433 s each on 32 vCPUs (AMD EPYC).", "a search of a guest's sites on the learned potential PET-MAD (40 atoms): 83 s on 16 vCPUs (AMD EPYC).", "r²SCAN single point of the closed cell, in VASP, 3 runs (40 to 41 atoms): 1,000 to 1,833 s each on 32 vCPUs (AMD EPYC).", "r²SCAN single point of a slab, in VASP, 4 runs (40 to 41 atoms): 3,921 to 9,154 s each on 32 vCPUs (AMD EPYC, Intel Xeon).", "r²SCAN single point of a partly opened cut, in VASP, 12 runs (40 to 41 atoms): 1,356 to 20,298 s each on 32 vCPUs (AMD EPYC, Intel Xeon).", "PBEsol relaxation of the crystal, in VASP (1 atoms): 78 s on 16 vCPUs (AMD EPYC).", "PBEsol single point of the closed cell, in VASP, 2 runs (40 to 41 atoms): 843 to 855 s each on 32 vCPUs (AMD EPYC, Intel Xeon).", "PBEsol single point of a slab, in VASP, 6 runs (40 to 41 atoms): 1,994 to 6,809 s each on 32 vCPUs (AMD EPYC).", "PBEsol single point of a partly opened cut, in VASP, 2 runs (40 to 41 atoms): 907 to 1,792 s each on 32 vCPUs (AMD EPYC, Intel Xeon).", "RPBE relaxation of the crystal, in VASP (1 atoms): 36 s on 16 vCPUs (AMD EPYC).", "RPBE single point of the closed cell, in VASP, 2 runs (40 to 41 atoms): 942 to 1,056 s each on 32 vCPUs (Intel Xeon).", "RPBE single point of a slab, in VASP, 6 runs (40 to 41 atoms): 1,734 to 11,249 s each on 32 vCPUs (AMD EPYC, Intel Xeon).", "RPBE single point of a partly opened cut, in VASP, 2 runs (40 to 41 atoms): 847 to 2,513 s each on 32 vCPUs (AMD EPYC, Intel Xeon).", "r²SCAN+rVV10 single point of the closed cell, in VASP, 2 runs (40 to 41 atoms): 1,196 to 1,224 s each on 32 vCPUs (AMD EPYC).", "r²SCAN+rVV10 single point of a slab, in VASP, 4 runs (40 to 41 atoms): 1,966 to 12,250 s each on 32 vCPUs (AMD EPYC).", "r²SCAN+rVV10 single point of a partly opened cut, in VASP, 2 runs (40 to 41 atoms): 1,623 to 2,073 s each on 32 vCPUs (AMD EPYC).", "a search of a guest's sites under the faces on the learned potential PET-MAD, 2 runs (40 atoms): 40 to 49 s each on 16 vCPUs (Intel Xeon).", "a search of a guest's sites in the crystal on the learned potential PET-MAD (40 atoms): 85 s on 16 vCPUs (AMD EPYC).", "r²SCAN relaxation of the crystal with its guest, in VASP (41 atoms): 4,775 s on 32 vCPUs (AMD EPYC).", "r²SCAN relaxation of the crystal with its guest, from a shake, in VASP (41 atoms): 7,074 s on 32 vCPUs (AMD EPYC)."]}